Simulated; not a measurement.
{"title": "H dissolved in Ti₂AlN, between its sites and at its vacancies", "series": ["H in conducting nitrides, at vacancies", "H in conducting nitrides, between the sites", "Light impurities in Ti₂AlN, at Al vacancies", "Light impurities in Ti₂AlN, at N vacancies", "Light impurities in Ti₂AlN, at Ti vacancies", "Light impurities in Ti₂AlN, between the sites"], "method": "Plane-wave PAW DFT in VASP 6.6.1, in a neutral periodic cell of the ideal crystal, of fixed size, with no spin–orbit coupling. The supercells have no spin, though PBEsol tested the guest's main structures for a moment. The learned potentials PET-OMat-S 1.0 and PET-MAD-S 1.6 proposed structures and shaped the optimiser's steps, and give none of the values. r²SCAN relaxed them with quicker settings: a coarse 2×2×2 k-mesh, a smearing of 0.2 eV, a cutoff of 400 eV, and softer PAW datasets, some with fewer semicore shells. Those also gave the guest's force constants, by central differences with the host held still. Its final energies are single points at 500 eV, with the recommended or harder datasets, on a 5×5×4 mesh in the coarse mesh's density (Harris's energy), extrapolated from a smearing of 0.1 eV to none. For those each structure was given any symmetry that it had within 0.1 Å, and stretched to those datasets' lattice, which was relaxed at 800 eV. r²SCAN+rVV10, PBEsol and RPBE gave single points at those structures on the coarse mesh, stretched to each one's own lattice (for r²SCAN+rVV10 only to first order, by the pressure), and take r²SCAN's correction for the mesh and its force constants. Each relaxed its own gases and elements.", "search": "Each potential relaxed the guest from starts all over the crystal and within 2.8 Å of each vacancy, and shook the lowest forms. Forms with a neighbour of another element in the vacancy, and the guest at that neighbour's site, were also sought. r²SCAN screened the unlike low ones by single points, and relaxed the likeliest. A lower form can be missed, and the guest meets no other defect or guest. Twenty random cases were searched again, harder and from another seed but with the same potentials. They gave no lower interstitial, and one trap that was 0.04 eV lower. ", "definitions": "A solution energy is that of putting one guest atom in the crystal, in the lowest form found, and is positive where that costs energy. It's static unless it has the zero-point energies, of the guest and the gas alone. At a vacancy the guest may take the empty site or lie beside it, and the removed atom joins its own pure element (face-centred cubic Al; N₂ gas; hexagonal close-packed Ti), so those energies are lower in a crystal that is poor in that element, and the sites are not for one equilibrium. A binding energy is that gained when an interstitial guest meets a vacancy that is already there. A solubility is the guests per host atom in equilibrium with 1 bar of each named gas, for an ideal gas and guests that don't meet. Above about −2 it only says how far the guest's activity must fall for the solution to be dilute, and any compound that the guest forms with the host would cap it. Values at a temperature count the guest's own harmonic vibrations and its equivalent places, but not the host's vibrations, expansion, melting or changes of phase, which can be worth a decade or two. A relaxation volume is the defect's swelling of the crystal at a fixed shape: the rise in the cell's pressure times its volume, over the bulk modulus for an even scaling of the perfect crystal. A free crystal's can differ much where the crystal is anisotropic or its atoms shift under pressure, and a small one even in sign. The strain energy is roughly what the even swelling would release, and hasn't been taken off.", "known_errors": "We found no sound measurement for this sort of guest and host, so these values are unchecked. In tests, a still finer mesh moved solution and binding energies by up to 0.07 eV (6%) in eight cases, harder datasets at 600 eV by up to 0.04 eV (1%) in six, and a self-consistent density moved five solution energies by up to 0.03 eV (1%). Seventeen metals' vacancies were within 3% of a second program's. The fine mesh's own correction can be 0.6 eV (20 to 60%), so the other methods, which borrow it, aren't wholly independent. The cell's size wasn't tested. Relaxation volumes come from the coarse mesh, and were up to 12% off for five interstitials, and probably about 20% for copper's vacancy, though one doubtful test gave 50%.", "host": {"name": "Ti₂AlN", "structure": "layered MAX phase", "space_group": "P6_3/mmc (194)", "r²SCAN lattice constants, Å": [2.98, 2.98, 13.623], "r²SCAN bulk modulus, under a uniform stretch with no relaxation, GPa": 186, "supercell": "128 sites, about 12 Å or more from their images", "formation energy, eV per atom": {"r²SCAN": -1.29, "r²SCAN+rVV10": -1.32, "PBEsol": -1.29, "RPBE": -1.06}, "r²SCAN mean Bader charges, e": {"Ti": 1.35, "Al": -0.84, "N": -1.85}}, "forms": {"as an interstitial": {"solution energy, eV": {"from H₂ gas": {"static": {"r²SCAN": 0.02, "r²SCAN+rVV10": -0.01, "PBEsol": -0.09, "RPBE": 0.23}, "with zero-point energies": {"r²SCAN": 0.09, "r²SCAN+rVV10": 0.04, "PBEsol": -0.05, "RPBE": 0.3}}}, "agreement": "r²SCAN, r²SCAN+rVV10, PBEsol and RPBE put the static solution energy from H₂ gas from -0.09 to 0.23 eV, and differ on its sign.", "log₁₀ of the solubility in this form": {"under H₂": {"100 °C": {"r²SCAN": -4.2, "r²SCAN+rVV10": -3.6, "PBEsol": -2.4, "RPBE": -7.0}, "400 °C": {"r²SCAN": -3.9, "r²SCAN+rVV10": -3.5, "PBEsol": -3.0, "RPBE": -5.4}, "800 °C": {"r²SCAN": -3.7, "r²SCAN+rVV10": -3.5, "PBEsol": -3.1, "RPBE": -4.7}}}, "r²SCAN's lowest form": {"note": "This is the lowest form only without vibrations. With zero-point energies one whose nearest atoms are 3 Ti, 3 Al and 1 N lies 0.05 eV under it, and the values with vibrations count that one.", "form": "The guest lies 1.55 Å from the nearest site, which is one of Al.", "guest's nearest atoms' distances, Å": {"Al": [1.7], "Ti": [1.87, 1.87, 1.87]}, "guest's Bader charge, e": -0.95, "guest's Bader volume, Å³": 6.4, "quanta of the guest's vibrations, meV": [163, 163, 187], "relaxation volume, Å³": 1.4, "strain energy of the fixed cell, eV": 0.0, "atoms around the guest (x y z from it, Å)": "Al 0.00 0.00 -1.70; Ti 0.00 1.74 0.69; Ti -1.50 -0.87 0.69; Ti 1.50 -0.87 0.69; N 0.00 -1.72 1.87; N 1.49 0.86 1.87; N -1.49 0.86 1.87; Ti 0.00 0.00 3.04; Al -1.49 -2.59 -1.56; Al 1.49 2.58 -1.56; Al -1.49 2.58 -1.56; Al -2.98 0.00 -1.56; Al 1.49 -2.59 -1.56; Al 2.98 0.00 -1.56"}, "other low forms": [{"static energy over that form, eV": {"r²SCAN": 0.03, "r²SCAN+rVV10": 0.02, "PBEsol": -0.01, "RPBE": 0.03}, "in r²SCAN": {"form": "The guest lies 2.03 Å from the nearest site, which is one of Ti.", "guest's nearest atoms' distances, Å": {"Ti": [2.0, 2.0, 2.0], "Al": [2.15, 2.15, 2.15], "N": [2.33]}, "guest's Bader charge, e": -0.8, "guest's Bader volume, Å³": 6.0, "quanta of the guest's vibrations, meV": [100, 100, 140], "relaxation volume, Å³": -0.1, "strain energy of the fixed cell, eV": 0.0, "atoms around the guest (x y z from it, Å)": "Ti -1.47 0.85 -1.07; Ti 0.00 -1.69 -1.07; Ti 1.47 0.85 -1.07; Al -1.56 -0.90 1.18; Al 0.00 1.80 1.18; Al 1.56 -0.90 1.18; N 0.00 0.00 -2.33; Ti -2.98 -1.72 -1.09"}}, {"static energy over that form, eV": {"r²SCAN": 0.15, "r²SCAN+rVV10": 0.14, "PBEsol": 0.16, "RPBE": 0.13}, "in r²SCAN": {"form": "The guest lies 1.72 Å from the nearest site, which is one of Al.", "guest's nearest atoms' distances, Å": {"Al": [1.93, 1.93, 1.93], "Ti": [2.16, 2.16]}, "guest's Bader charge, e": -0.95, "guest's Bader volume, Å³": 7.6, "quanta of the guest's vibrations, meV": [76, 123, 123], "relaxation volume, Å³": 0.2, "strain energy of the fixed cell, eV": 0.0, "atoms around the guest (x y z from it, Å)": "Al 0.00 1.93 0.00; Al -1.67 -0.97 0.00; Al 1.67 -0.97 0.00; Ti 0.00 0.00 2.16; Ti 0.00 0.00 -2.16; Al -2.97 1.71 0.00; Al 0.00 -3.43 0.00; Al 2.97 1.71 0.00"}}]}, "at the Al vacancy": {"lone vacancy's formation energy, eV": {"r²SCAN": 3.31, "r²SCAN+rVV10": 3.41, "PBEsol": 3.18, "RPBE": 2.96}, "solution energy, with the making of the vacancy, eV": {"from H₂ gas": {"static": {"r²SCAN": 2.13, "r²SCAN+rVV10": 2.18, "PBEsol": 1.98, "RPBE": 2.04}, "with zero-point energies": {"r²SCAN": 2.21, "r²SCAN+rVV10": 2.25, "PBEsol": 2.06, "RPBE": 2.12}}}, "binding energy, eV": {"static": {"r²SCAN": 1.21, "r²SCAN+rVV10": 1.22, "PBEsol": 1.12, "RPBE": 1.14}, "with zero-point energies": {"r²SCAN": 1.2, "r²SCAN+rVV10": 1.2, "PBEsol": 1.08, "RPBE": 1.13}}, "agreement": "r²SCAN, r²SCAN+rVV10, PBEsol and RPBE put the static binding energy from 1.12 to 1.22 eV, a spread of 8% of r²SCAN's value.", "log₁₀ of the vacancies per host atom that would trap half of the guests": {"100 °C": {"r²SCAN": -16.7, "r²SCAN+rVV10": -16.7, "PBEsol": -15.1, "RPBE": -15.8}, "400 °C": {"r²SCAN": -9.3, "r²SCAN+rVV10": -9.4, "PBEsol": -8.5, "RPBE": -8.8}, "800 °C": {"r²SCAN": -5.9, "r²SCAN+rVV10": -5.9, "PBEsol": -5.4, "RPBE": -5.6}}, "in r²SCAN": {"form": "The guest lies 1.34 Å from the nearest site, which is one of Al. Site with no atom of its own within 0.7 Å: Al (1.3 Å from the guest).", "guest's nearest atoms' distances, Å": {"Ti": [1.93, 1.93, 1.93]}, "guest's Bader charge, e": -0.64, "guest's Bader volume, Å³": 7.5, "quanta of the guest's vibrations, meV": [130, 148, 148], "relaxation volume, Å³": 0.0, "strain energy of the fixed cell, eV": 0.0, "atoms around the guest (x y z from it, Å)": "Ti -1.48 -0.85 0.89; Ti 0.00 1.71 0.89; Ti 1.48 -0.85 0.89; N 1.49 0.86 2.06; N 0.00 -1.72 2.06; N -1.49 0.86 2.06; Ti 0.00 0.00 3.24; Al -1.48 -2.56 -1.34; Al 1.48 2.56 -1.34; Al -2.96 0.00 -1.34; Al -1.48 2.56 -1.34; Al 2.96 0.00 -1.34; Al 1.48 -2.56 -1.34"}}, "at the N vacancy": {"lone vacancy's formation energy, eV": {"r²SCAN": 5.0, "r²SCAN+rVV10": 5.17, "PBEsol": 5.06, "RPBE": 4.12}, "solution energy, with the making of the vacancy, eV": {"from H₂ gas": {"static": {"r²SCAN": 4.08, "r²SCAN+rVV10": 4.21, "PBEsol": 3.96, "RPBE": 3.42}, "with zero-point energies": {"r²SCAN": 4.11, "r²SCAN+rVV10": 4.23, "PBEsol": 3.99, "RPBE": 3.45}}}, "binding energy, eV": {"static": {"r²SCAN": 0.94, "r²SCAN+rVV10": 0.95, "PBEsol": 1.01, "RPBE": 0.93}, "with zero-point energies": {"r²SCAN": 0.98, "r²SCAN+rVV10": 0.98, "PBEsol": 1.02, "RPBE": 0.96}}, "agreement": "r²SCAN, r²SCAN+rVV10, PBEsol and RPBE put the static binding energy from 0.93 to 1.01 eV, a spread of 9% of r²SCAN's value.", "log₁₀ of the vacancies per host atom that would trap half of the guests": {"100 °C": {"r²SCAN": -13.4, "r²SCAN+rVV10": -13.5, "PBEsol": -14.1, "RPBE": -13.3}, "400 °C": {"r²SCAN": -7.5, "r²SCAN+rVV10": -7.5, "PBEsol": -7.9, "RPBE": -7.4}, "800 °C": {"r²SCAN": -4.7, "r²SCAN+rVV10": -4.8, "PBEsol": -5.0, "RPBE": -4.7}}, "in r²SCAN": {"form": "The guest is on a site of N, 0.0 Å from its centre.", "guest's nearest atoms' distances, Å": {"Ti": [2.12, 2.12, 2.12, 2.12, 2.12, 2.12]}, "guest's Bader charge, e": -0.86, "guest's Bader volume, Å³": 6.5, "quanta of the guest's vibrations, meV": [107, 109, 109], "relaxation volume, Å³": 0.4, "strain energy of the fixed cell, eV": 0.0, "atoms around the guest (x y z from it, Å)": "Ti -1.52 0.88 -1.19; Ti 0.00 -1.76 -1.19; Ti 1.52 0.88 -1.19; Ti -1.52 -0.88 1.19; Ti 0.00 1.76 1.19; Ti 1.52 -0.88 1.19; N -1.49 -2.59 0.00; N 1.49 2.59 0.00; N -2.99 0.00 0.00; N -1.49 2.59 0.00; N 2.99 0.00 0.00; N 1.49 -2.59 0.00"}}, "at the Ti vacancy": {"lone vacancy's formation energy, eV": {"r²SCAN": 3.65, "r²SCAN+rVV10": 3.79, "PBEsol": 3.81, "RPBE": 3.25}, "solution energy, with the making of the vacancy, eV": {"from H₂ gas": {"static": {"r²SCAN": 3.29, "r²SCAN+rVV10": 3.39, "PBEsol": 3.37, "RPBE": 3.1}, "with zero-point energies": {"r²SCAN": 3.38, "r²SCAN+rVV10": 3.48, "PBEsol": 3.47, "RPBE": 3.19}}}, "binding energy, eV": {"static": {"r²SCAN": 0.39, "r²SCAN+rVV10": 0.39, "PBEsol": 0.35, "RPBE": 0.38}, "with zero-point energies": {"r²SCAN": 0.36, "r²SCAN+rVV10": 0.35, "PBEsol": 0.29, "RPBE": 0.36}}, "agreement": "r²SCAN, r²SCAN+rVV10, PBEsol and RPBE put the static binding energy from 0.35 to 0.39 eV, a spread of 10% of r²SCAN's value.", "log₁₀ of the vacancies per host atom that would trap half of the guests": {"100 °C": {"r²SCAN": -5.6, "r²SCAN+rVV10": -5.5, "PBEsol": -4.7, "RPBE": -5.5}, "400 °C": {"r²SCAN": -3.3, "r²SCAN+rVV10": -3.2, "PBEsol": -2.8, "RPBE": -3.2}, "800 °C": {"r²SCAN": -2.1, "r²SCAN+rVV10": -2.1, "PBEsol": -1.9, "RPBE": -2.1}}, "in r²SCAN": {"form": "The guest lies 1.61 Å from the nearest site, which is one of Al. Site with no atom of its own within 0.7 Å: Ti (1.7 Å from the guest).", "guest's nearest atoms' distances, Å": {"Al": [1.69], "Ti": [1.89, 1.89]}, "guest's Bader charge, e": -0.81, "guest's Bader volume, Å³": 7.5, "quanta of the guest's vibrations, meV": [112, 159, 186], "relaxation volume, Å³": 0.4, "strain energy of the fixed cell, eV": 0.0, "atoms around the guest (x y z from it, Å)": "Al 0.07 0.04 -1.69; Ti 0.09 1.77 0.66; Ti 1.58 -0.81 0.66; N 0.16 -1.70 1.84; N -1.39 0.99 1.84; N 1.59 0.92 1.81; Ti 0.07 0.04 2.92; Al -1.40 -2.51 -1.60; Al -2.88 0.05 -1.60; Al -1.39 2.63 -1.59; Al 1.59 -2.52 -1.59; Ti -2.84 1.77 0.66; Ti 0.11 -3.35 0.66; Al 1.60 2.65 -1.60; Al 3.09 0.06 -1.60"}}}, "run_times": ["a perfect crystal, relaxed in r²SCAN in VASP, 4 runs (1 to 8 atoms): 50 to 645 s each on 32 vCPUs (AMD EPYC).", "a perfect crystal, relaxed in PBEsol in VASP, 3 runs (1 to 8 atoms): 27 to 368 s each on 32 vCPUs (AMD EPYC, Intel Xeon).", "a perfect crystal, relaxed in RPBE in VASP, 3 runs (1 to 8 atoms): 27 to 439 s each on 32 vCPUs (AMD EPYC).", "a perfect crystal, relaxed in r²SCAN+rVV10 in VASP, 3 runs (1 to 8 atoms): 52 to 522 s each on 32 vCPUs (AMD EPYC).", "a reference gas, relaxed in r²SCAN in VASP, with its vibrations, 2 runs (2 atoms): 197 to 351 s each on 16 vCPUs (AMD EPYC).", "a reference gas, relaxed in PBEsol in VASP, with its vibrations, 2 runs (2 atoms): 131 to 195 s each on 16 vCPUs (AMD EPYC).", "a reference gas, relaxed in RPBE in VASP, with its vibrations, 2 runs (2 atoms): 90 to 185 s each on 16 vCPUs (AMD EPYC).", "a reference gas, relaxed in r²SCAN+rVV10 in VASP, with its vibrations, 2 runs (2 atoms): 550 to 1,448 s each on 16 vCPUs (AMD EPYC).", "single points in r²SCAN and r²SCAN+rVV10 in VASP, with Bader charges by critic2, and r²SCAN's levels on the fine mesh, 12 runs (127 to 129 atoms): 1,913 to 7,741 s each on 32 vCPUs (AMD EPYC, Intel Xeon).", "a PBEsol single point in VASP, on the coarse mesh, 12 runs (127 to 129 atoms): 767 to 1,340 s each on 16 vCPUs (AMD EPYC, Intel Xeon).", "a RPBE single point in VASP, on the coarse mesh, 12 runs (127 to 129 atoms): 868 to 1,540 s each on 16 vCPUs (AMD EPYC, Intel Xeon).", "a search for forms and paths with the learned potential PET-OMat-S 1.0, which only proposes structures (129 atoms): 901 s on 8 vCPUs (Intel Xeon).", "a search for forms and paths with the learned potential PET-MAD-S 1.6, which only proposes structures (129 atoms): 637 s on 8 vCPUs (Intel Xeon).", "the choice of the next runs, with any further paths from the learned potential PET-OMat-S 1.0, 3 runs: 2 s each on 4 vCPUs (AMD EPYC, Intel Xeon).", "a r²SCAN single point in VASP, to screen a proposed structure, 25 runs (127 to 129 atoms): 590 to 1,496 s each on 16 vCPUs (AMD EPYC, Intel Xeon).", "a r²SCAN relaxation in VASP, with the guest's force constants, 6 runs (128 to 129 atoms): 1,790 to 3,195 s each on 32 vCPUs (AMD EPYC, Intel Xeon).", "a r²SCAN search for a saddle in VASP, with the guest's force constants and a descent to its ends, 2 runs (129 atoms): 5,629 to 6,160 s each on 32 vCPUs (AMD EPYC, Intel Xeon).", "PBEsol single points in VASP, with and without spin, 5 runs (128 to 129 atoms): 1,783 to 3,237 s each on 16 vCPUs (AMD EPYC).", "a search for single sites' forms with the learned potential PET-MAD-S 1.6, which only proposes structures, 3 runs (127 atoms): 307 to 633 s each on 4 vCPUs (AMD EPYC).", "a search for single sites' forms with the learned potential PET-OMat-S 1.0, which only proposes structures, 6 runs (127 atoms): 27 to 664 s each on 4 vCPUs (AMD EPYC).", "a r²SCAN relaxation in VASP, 3 runs (127 atoms): 1,277 to 1,571 s each on 32 vCPUs (AMD EPYC, Intel Xeon).", "a search for the guest's forms at a vacancy with the learned potential PET-OMat-S 1.0, which only proposes structures, 6 runs (128 atoms): 114 to 234 s each on 8 vCPUs (AMD EPYC).", "a search for the guest's forms at a vacancy with the learned potential PET-MAD-S 1.6, which only proposes structures, 3 runs (128 atoms): 117 to 235 s each on 8 vCPUs (AMD EPYC)."]}